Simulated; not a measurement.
{"material": "Pm-3n Nb₃Ge(110) on P-3m1 Ba₃MgNb₂O₉(11-20)", "family": "metals on semiconductors and insulators", "design": {"substrate": "Ba3MgNb2O9", "film": "Nb3Ge", "fit": 1}, "method": "One abrupt interface between two stoichiometric slabs in vacuum, at 0 K, with the film strained to the substrate. Indices are on the axes of each space group's standard setting. Each crystal was relaxed beforehand in r²SCAN+rVV10 in VASP. The learned potential PET-MAD ranked its faces and endings, and with D3 chose the arrangement, and but for magnetic metals and some other magnets set the film's thinning and inner displacements and each slab's far face, which DFT holds as they are. r²SCAN+rVV10 in our DFT code (PAW, 480 eV, dipole correction) relaxed up to 6 Å on each side of the interface, and the same atoms of each slab alone, for up to three pairs of endings. The values are those of the pair with the highest work of separation less the cost of its two cuts, which is the potential's less what the bare slabs gain in DFT. Band edges are those of the unstrained bulk crystals in HSE06, plus any spin–orbit shift from r²SCAN in VASP, lined up by the atoms' potentials in each slab's middle, and followed to the interface along any field there.", "check_against_measurements": {"summary": "The barriers were compared with published measurements on 249 pairs, whatever face was measured and with a pair's two barriers related by its measured gap, and were 0.45 eV off for electrons and 0.53 for holes (root mean square), with the largest misses on wide gaps. Their differences between two substrates under one metal beat predicting none, though for electrons only narrowly without the gaps of over 5 eV, but those between two metals on one substrate didn't: they were 0.44 eV off against 0.38, though 70% of those measured at 0.2 eV or more had the right sign. The works were compared with those of 62 pairs, mostly from liquid drops on ceramics or glass and then raised by 28% (the median by which the solid metals' calculated surface energies exceed their liquids' measured surface tensions), and were 0.76 J/m² too high on average, most of all on nitrides, SiC and diamond, and their differences were worse than predicting none (1.04 against 0.54 J/m²). The dipole is unchecked. Where two metals' barriers were calculated to differ by 0.65 eV or more, the measured difference was typically a third of that, so a ranking of metals is the calculation's, and may not hold in real contacts. The 25 electron barriers that were calculated at 0.6 eV or less, with 1.5 eV or more for holes, were 0.5 eV too low on average. About a fifth of the library was added after this comparison: most of its magnets, ordered alloys and semimetals, every crystal of over 24 atoms, and those with Pr, Nd or a noble gas. Eleven electron barriers with those metals, seven of them Cr's, were then 0.77 eV off, or 0.43 without Cr on BN, which was 2.2 eV too low. Three more were stopped unfinished.", "properties": {"electron barrier": {"bar": "missed, with an error in a change of substrate of 0.63 eV, against a bar of 0.40 and 1.31 for predicting no change", "least_change_taken_as_resolved": "0.65 eV"}, "hole barrier": {"bar": "missed, with an error in a change of substrate of 0.80 eV, against a bar of 0.40 and 1.71 for predicting no change", "least_change_taken_as_resolved": "0.8 eV"}}, "failed": {"a barrier's change between two metals on one substrate": "an error of 0.44 eV, against a bar of 0.40 and 0.38 for predicting no change", "work of separation": "an error in a change of 1.04 J/m², against a bar of 0.45 and 0.54 for predicting no change"}}, "known_limit": "Against measurements of liquid metals on crystals with a gap, this method's works of separation did worse than predicting no change. They are those of ideal, clean faces, and can be many times the measured ones, above all on diamond, SiC and nitrides.", "warnings": ["Nothing tests how far the two crystals would react in time, or whether this interface could be grown. Other faces, endings or oxygen contents can give very different values."], "caution": "Some of these results are doubtful; see the notes after them.", "substrate": {"formula": "Ba3MgNb2O9", "space_group": "P-3m1", "lattice_lengths_A": [5.762, 5.762, 7.072], "face": "(11-20)", "cells_in_the_ending": 1, "outer_planes_before_relaxing": "O₃, Ba₃MgNb₂O₃ at 1.4 Å, O₆ at 2.9 Å (the cut goes through a plane of O₆, and leaves it partly filled, with O₃)", "on_the_relaxed_bare_face": "each element's outermost atom lies at a depth of 0.0 Å for O, 1.1 Å for Ba, 1.2 Å for Nb and 1.7 Å for Mg", "hse06_gap_eV": 4.26, "r2scan_rvv10_gap_without_spin_orbit_coupling_eV": 3.29, "spin_orbit_coupling_included": true, "bare_ionisation_energy_eV": 7.1, "bare_electron_affinity_eV": 2.84}, "film": {"formula": "Nb3Ge", "space_group": "Pm-3n", "lattice_lengths_A": [5.134, 5.134, 5.134], "face": "(110)", "cells_in_the_ending": 1, "outer_planes_before_relaxing": "Nb₂, Nb₂ at 0.9 Å, Nb₂ at 1.8 Å, Ge₂ at 2.7 Å", "on_the_relaxed_bare_face": "each element's outermost atom lies at a depth of 0.0 Å for Nb and 2.7 Å for Ge", "note": "The lattice lengths are the unstrained crystal's, and the bare levels the strained film's.", "bare_work_function_eV": 3.72}, "fit": "2 cells of Nb₃Ge(110) on 1 of Ba₃MgNb₂O₉(11-20), with [1-10] along [0001], in 70.6 Å² and 169 atoms; the film is strained by −2.6% and −2.8% in the plane and +2.4% along its normal", "values": {"electron_barrier_eV": 0.15, "hole_barrier_eV": 4.11, "work_of_separation_J_per_m2": 1.95, "shortest_distance_across_A": 2.07, "interface_dipole_eV": 0.73}, "standard_errors": {"electron_barrier_eV": 0.2, "hole_barrier_eV": 0.2, "interface_dipole_eV": 0.2}, "definitions": {"electron_barrier_eV": "The substrate's conduction edge less the Fermi level.", "hole_barrier_eV": "The Fermi level less the substrate's valence edge.", "work_of_separation_J_per_m2": "The energy to part the interface into two relaxed slabs, with the film still strained.", "shortest_distance_across_A": "The shortest distance between an atom of the substrate and one of the film.", "interface_dipole_eV": "How far joining raises the film's levels against the substrate's, from where a common vacuum level puts them.", "standard_errors": "Rough allowances for tied endings, a field in a slab, charge in r²SCAN's bands or a semimetal's gap on the k-mesh. They aren't statistical, and leave out the method's own error."}, "search": ["the learned potential PET-MAD, with D3's dispersion, relaxed 32 placings of 3 pairs of endings, and has a work of separation of 1.93 J/m² for this one", "Ba₃MgNb₂O₉ ends, before relaxing and in one cell of its face, in O₃, Ba₃MgNb₂O₃ at 1.4 Å, O₆ at 2.9 Å (the cut goes through a plane of O₆, and leaves it partly filled, with O₃)", "Nb₃Ge ends, before relaxing and in one cell of its face, in Nb₂, Nb₂ at 0.9 Å, Nb₂ at 1.8 Å, Ge₂ at 2.7 Å"], "other_endings": ["in the same DFT with Nb₃Ge ending in Ge, Nb₂ at 0.9 Å, Nb₂ at 1.8 Å, Nb₂ at 2.7 Å (the cut goes through a plane of Ge₂, and leaves it partly filled, with Ge), which ranks 0.58 J/m² behind: electron barrier 0.16 eV, hole barrier 4.10 eV, dipole +1.48 eV and work of separation 1.44 J/m², with a bare work function of 4.48 eV for Nb₃Ge and Nb–O nearest across (its joined cell's furthest atom, of O, moved 1.71 Å; less sure, for charge in r²SCAN's own bands and a rearranged joined cell)", "in the same DFT with Nb₃Ge ending in Ge₂, Nb₂ at 0.9 Å, Nb₂ at 1.8 Å, Nb₂ at 2.7 Å, which ranks 1.03 J/m² behind: electron barrier 0.54 eV, hole barrier 3.72 eV, dipole +1.35 eV and work of separation 0.97 J/m², with a bare work function of 4.74 eV for Nb₃Ge and Nb–O nearest across (its joined cell's furthest atom, of Nb, moved 0.65 Å)"], "bonding": "shortest distance across 2.07 Å (Nb–O, the film's atom first); contacts within 1.17 times their covalent radii and 0.7 Å of both atoms' shortest: Nb–O 11.3 per nm² at 2.07–2.40 Å, Nb–Nb 1.4 per nm² at 2.75 Å, Nb–Mg 1.4 per nm² at 2.92 Å, Nb–Ba 4.3 per nm² at 3.97–4.15 Å", "structure": {"cell_A": [[7.072, 0.0, 0.0], [0.0, 9.98, 0.0], [0.0, 0.0, 50.4]], "symbols": "O O O Ba Ba Ba Mg Nb Nb O O O O O O O O O Ba Ba Ba Mg Nb Nb O O O O O O O O O Ba Ba Ba Mg Nb Nb O O O O O O O O O Ba Ba Ba Mg Nb Nb O O O O O O O O O Ba Ba Ba Mg Nb Nb O O O O O O O O O Ba Ba Ba Mg Nb Nb O O O O O O O O O Ba Ba Ba Mg Nb Nb O O O O O O Ge Ge Nb Nb Nb Nb Nb Nb Ge Ge Nb Nb Nb Nb Nb Nb Ge Ge Nb Nb Nb Nb Nb Nb Ge Ge Nb Nb Nb Nb Nb Nb Ge Ge Nb Nb Nb Nb Nb Nb Ge Ge Nb Nb Nb Nb Nb Nb Ge Ge Nb Nb Nb Nb Nb Nb Ge Ge Nb Nb Nb Nb Nb Nb", "substrate_atoms": 105, "positions_from_the_learned_potential_A": [[0.17, 2.38, 7.95], [2.36, 5.95, 7.74], [4.81, 4.14, 7.66], [0.02, 0.08, 9.14], [4.77, 6.4, 9.0], [2.38, 3.41, 8.67], [3.49, 9.96, 9.32], [1.4, 6.6, 9.12], [5.79, 3.18, 8.84], [0.07, 5.15, 9.07], [2.2, 8.44, 8.95], [4.67, 1.57, 8.93], [4.8, 4.1, 10.39], [2.43, 5.94, 10.5], [7.03, 7.56, 10.37], [7.0, 2.43, 10.61], [2.25, 0.91, 10.46], [4.77, 9.07, 10.46], [7.04, 4.96, 11.87], [4.7, 1.73, 11.91], [2.36, 8.35, 12.0], [3.59, 4.96, 11.9], [1.24, 1.74, 11.9], [5.83, 8.31, 11.91], [0.0, 9.94, 11.92], [2.3, 3.31, 11.92], [4.8, 6.69, 11.93], [4.76, 9.13, 13.32], [2.31, 0.85, 13.32], [0.0, 2.49, 13.35], [0.0, 7.48, 13.35], [2.31, 5.84, 13.39], [4.76, 4.14, 13.39], [0.0, 9.98, 14.8], [4.72, 6.65, 14.8], [2.36, 3.33, 14.8], [3.54, 9.98, 14.8], [1.27, 6.65, 14.8], [5.8, 3.33, 14.8], [0.0, 4.99, 14.8], [2.31, 8.27, 14.8], [4.76, 1.71, 14.8], [4.76, 4.14, 16.2], [2.31, 5.84, 16.2], [0.0, 7.48, 16.24], [0.0, 2.49, 16.24], [2.31, 0.85, 16.27], [4.76, 9.13, 16.27], [0.0, 4.99, 17.68], [4.72, 1.66, 17.68], [2.36, 8.32, 17.68], [3.54, 4.99, 17.68], [1.27, 1.66, 17.68], [5.8, 8.32, 17.68], [0.0, 9.98, 17.68], [2.31, 3.28, 17.68], [4.76, 6.7, 17.68], [4.76, 9.13, 19.08], [2.31, 0.85, 19.08], [0.0, 2.49, 19.12], [0.0, 7.48, 19.12], [2.31, 5.84, 19.16], [4.76, 4.14, 19.16], [0.0, 9.98, 20.56], [4.72, 6.65, 20.56], [2.36, 3.33, 20.56], [3.54, 9.98, 20.56], [1.27, 6.65, 20.56], [5.8, 3.33, 20.56], [0.0, 4.99, 20.56], [2.31, 8.27, 20.56], [4.76, 1.71, 20.56], [4.76, 4.14, 21.96], [2.31, 5.84, 21.96], [0.0, 7.48, 22.0], [0.0, 2.49, 22.0], [2.31, 0.85, 22.04], [4.76, 9.13, 22.04], [7.04, 4.97, 23.35], [4.7, 1.69, 23.36], [2.34, 8.31, 23.36], [3.56, 5.03, 23.44], [1.21, 1.65, 23.41], [5.81, 8.34, 23.43], [7.05, 0.01, 23.42], [2.29, 3.28, 23.46], [4.85, 6.69, 23.46], [4.74, 9.04, 24.88], [2.23, 0.82, 24.9], [7.05, 2.5, 24.84], [0.09, 7.68, 25.02], [2.44, 6.06, 24.96], [4.7, 4.11, 24.91], [0.07, 9.97, 26.63], [4.59, 6.69, 26.51], [2.37, 3.34, 26.15], [3.61, 0.09, 26.08], [1.01, 6.46, 26.25], [5.78, 3.24, 26.27], [6.92, 5.04, 26.15], [2.73, 8.8, 27.24], [4.8, 1.6, 26.19], [4.64, 3.95, 27.71], [2.29, 5.7, 27.62], [0.07, 2.72, 27.67], [0.5, 9.6, 42.74], [4.12, 2.12, 42.74], [6.85, 2.12, 42.12], [4.85, 9.61, 42.12], [2.31, 0.87, 41.09], [2.32, 3.37, 41.09], [5.05, 2.12, 40.19], [6.64, 9.6, 40.2], [4.06, 9.6, 39.24], [0.56, 2.12, 39.24], [3.21, 2.12, 38.33], [1.42, 9.6, 38.33], [5.85, 0.87, 37.41], [5.85, 3.37, 37.41], [1.42, 2.12, 36.49], [3.2, 9.6, 36.49], [0.54, 9.6, 35.55], [4.08, 2.12, 35.55], [6.74, 2.12, 34.6], [4.96, 9.6, 34.61], [2.32, 0.87, 33.71], [2.32, 3.37, 33.71], [4.94, 2.14, 32.76], [6.76, 9.6, 32.77], [4.04, 9.59, 31.92], [0.56, 2.1, 31.93], [3.22, 2.14, 30.84], [1.43, 9.63, 30.77], [5.79, 0.88, 30.23], [5.8, 3.39, 29.48], [1.24, 2.17, 29.26], [3.3, 9.43, 29.05], [0.5, 4.62, 42.74], [4.12, 7.11, 42.74], [6.85, 7.11, 42.12], [4.85, 4.62, 42.12], [2.31, 5.86, 41.09], [2.32, 8.36, 41.09], [5.05, 7.11, 40.19], [6.64, 4.61, 40.2], [4.06, 4.61, 39.24], [0.56, 7.11, 39.24], [3.21, 7.11, 38.33], [1.42, 4.61, 38.33], [5.85, 5.86, 37.41], [5.85, 8.36, 37.41], [1.42, 7.11, 36.49], [3.2, 4.61, 36.49], [0.54, 4.61, 35.55], [4.08, 7.11, 35.55], [6.74, 7.11, 34.6], [4.96, 4.61, 34.61], [2.31, 5.86, 33.7], [2.31, 8.36, 33.7], [4.96, 7.12, 32.78], [6.74, 4.59, 32.77], [4.08, 4.63, 31.88], [0.58, 7.12, 31.92], [3.18, 7.12, 30.86], [1.43, 4.55, 30.92], [5.94, 5.88, 30.2], [5.85, 8.37, 30.05], [1.31, 7.0, 29.01], [3.31, 4.75, 29.18]], "relaxed_positions_A": [[0.17, 2.38, 7.95], [2.36, 5.95, 7.74], [4.81, 4.14, 7.66], [0.02, 0.08, 9.14], [4.77, 6.4, 9.0], [2.38, 3.41, 8.67], [3.49, 9.96, 9.32], [1.4, 6.6, 9.12], [5.79, 3.18, 8.84], [0.07, 5.15, 9.07], [2.2, 8.44, 8.95], [4.67, 1.57, 8.93], [4.8, 4.1, 10.39], [2.43, 5.94, 10.5], [7.03, 7.56, 10.37], [7.0, 2.43, 10.61], [2.25, 0.91, 10.46], [4.77, 9.07, 10.46], [7.04, 4.96, 11.87], [4.7, 1.73, 11.91], [2.36, 8.35, 12.0], [3.59, 4.96, 11.9], [1.24, 1.74, 11.9], [5.83, 8.31, 11.91], [0.0, 9.94, 11.92], [2.3, 3.31, 11.92], [4.8, 6.69, 11.93], [4.76, 9.13, 13.32], [2.31, 0.85, 13.32], [0.0, 2.49, 13.35], [0.0, 7.48, 13.35], [2.31, 5.84, 13.39], [4.76, 4.14, 13.39], [0.0, 9.98, 14.8], [4.72, 6.65, 14.8], [2.36, 3.33, 14.8], [3.54, 9.98, 14.8], [1.27, 6.65, 14.8], [5.8, 3.33, 14.8], [0.0, 4.99, 14.8], [2.31, 8.27, 14.8], [4.76, 1.71, 14.8], [4.76, 4.14, 16.2], [2.31, 5.84, 16.2], [0.0, 7.48, 16.24], [0.0, 2.49, 16.24], [2.31, 0.85, 16.27], [4.76, 9.13, 16.27], [0.0, 4.99, 17.68], [4.72, 1.66, 17.68], [2.36, 8.32, 17.68], [3.54, 4.99, 17.68], [1.27, 1.66, 17.68], [5.8, 8.32, 17.68], [0.0, 9.98, 17.68], [2.31, 3.28, 17.68], [4.76, 6.7, 17.68], [4.76, 9.13, 19.08], [2.31, 0.85, 19.08], [0.0, 2.49, 19.12], [0.0, 7.48, 19.12], [2.31, 5.84, 19.16], [4.76, 4.14, 19.16], [0.0, 9.98, 20.56], [4.72, 6.65, 20.56], [2.36, 3.33, 20.56], [3.54, 9.98, 20.56], [1.27, 6.65, 20.56], [5.8, 3.33, 20.56], [0.0, 4.99, 20.56], [2.31, 8.27, 20.56], [4.76, 1.71, 20.56], [4.76, 4.14, 21.96], [2.31, 5.84, 21.96], [0.0, 7.48, 22.0], [0.0, 2.49, 22.0], [2.31, 0.85, 22.04], [4.76, 9.13, 22.04], [7.06, 4.99, 23.4], [4.71, 1.68, 23.4], [2.35, 8.32, 23.38], [3.56, 5.01, 23.44], [1.24, 1.65, 23.43], [5.8, 8.33, 23.46], [7.03, 0.02, 23.43], [2.31, 3.26, 23.45], [4.83, 6.69, 23.43], [4.68, 9.03, 24.9], [2.24, 0.77, 24.87], [7.1, 2.52, 24.83], [0.04, 7.64, 24.98], [2.41, 5.99, 24.91], [4.74, 4.17, 24.91], [-0.01, 9.98, 26.49], [4.64, 6.61, 26.41], [2.37, 3.31, 26.21], [3.57, 0.13, 26.23], [1.16, 6.58, 26.27], [5.83, 3.29, 26.27], [7.01, 5.08, 26.16], [2.13, 8.19, 27.12], [4.82, 1.67, 26.1], [4.74, 3.96, 27.73], [2.37, 5.57, 27.61], [0.04, 2.64, 27.66], [0.49, 9.46, 42.71], [4.1, 1.98, 42.71], [6.84, 1.98, 42.09], [4.84, 9.46, 42.09], [2.3, 0.73, 41.07], [2.3, 3.23, 41.07], [5.04, 1.98, 40.17], [6.63, 9.46, 40.17], [4.05, 9.46, 39.21], [0.55, 1.98, 39.21], [3.19, 1.98, 38.3], [1.4, 9.46, 38.3], [5.83, 0.73, 37.38], [5.83, 3.23, 37.38], [1.4, 1.98, 36.47], [3.19, 9.46, 36.47], [0.53, 9.46, 35.52], [4.07, 1.98, 35.52], [6.73, 1.98, 34.57], [4.94, 9.46, 34.58], [2.3, 0.73, 33.68], [2.3, 3.21, 33.69], [4.92, 1.95, 32.76], [6.7, 9.44, 32.78], [3.99, 9.45, 31.83], [0.51, 1.95, 31.84], [3.19, 2.03, 30.79], [1.38, 9.48, 30.76], [5.71, 0.72, 30.16], [5.9, 3.25, 29.47], [1.23, 1.79, 29.18], [3.13, 9.31, 29.0], [0.49, 4.47, 42.71], [4.1, 6.97, 42.71], [6.84, 6.97, 42.09], [4.84, 4.48, 42.09], [2.3, 5.72, 41.07], [2.3, 8.22, 41.07], [5.04, 6.97, 40.17], [6.63, 4.47, 40.17], [4.05, 4.47, 39.21], [0.55, 6.97, 39.21], [3.19, 6.97, 38.3], [1.4, 4.47, 38.3], [5.83, 5.72, 37.38], [5.83, 8.22, 37.38], [1.4, 6.97, 36.47], [3.19, 4.47, 36.47], [0.53, 4.47, 35.52], [4.07, 6.96, 35.52], [6.73, 6.97, 34.57], [4.94, 4.47, 34.58], [2.3, 5.7, 33.67], [2.29, 8.22, 33.65], [4.97, 6.97, 32.79], [6.75, 4.47, 32.75], [4.08, 4.47, 31.86], [0.59, 6.97, 31.84], [3.19, 6.96, 30.8], [1.44, 4.37, 30.88], [5.92, 5.73, 30.18], [5.82, 8.22, 30.04], [1.42, 6.91, 28.99], [3.37, 4.68, 29.19]], "largest_force_eV_per_A": 0.069}, "notes_on_the_results": {"warnings": ["Ba₃MgNb₂O₉'s bare levels, and so the dipole, are those of its partly filled plane, and may be far from a real surface's. So may the line-up, where the crystals hardly bond.", "The Fermi level has reached r²SCAN's own conduction band, whose carriers hold it back, so the barriers are less sure. The edges are read just behind the relaxed atoms.", "The crystals have begun to react or mix, and the values include that. These atoms have lost at least half of their shortest bonds to their own crystal, and are bonded to the other: 1 O of Ba₃MgNb₂O₉ (from Mg to Nb)."]}, "run_times": ["structure search with the learned potential PET-MAD and D3 (169 atoms): 353 s on 16 vCPUs (Intel Xeon).", "r²SCAN+rVV10 potentials and edges of a bulk crystal in our DFT code (15 atoms): 8 s on 16 vCPUs (AMD EPYC).", "HSE06 band edges of a bulk crystal in our DFT code (15 atoms): 10 s on 16 vCPUs (AMD EPYC).", "r²SCAN+rVV10 relaxation of a slab in our DFT code, 8 runs (64 to 169 atoms): 57 to 1,646 s each on 16 vCPUs (AMD EPYC, Intel Xeon).", "r²SCAN+rVV10 single point of a slab in our DFT code, 3 runs (169 atoms): 399 to 511 s each on 60 vCPUs (Intel Xeon).", "r²SCAN+rVV10 single point of a slab in our DFT code, 4 runs (64 to 105 atoms): 77 to 250 s each on 16 vCPUs (Intel Xeon)."]}